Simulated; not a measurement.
{"formula": "Na4AgTeO6", "space_group": "C2/c", "property": "magnetic ground state among collinear orders", "method": {"name": "r²SCAN", "program": "dft", "known_error": "On insulators without a U in our tests, it told rightly whether a magnet has a net moment or is an antiferromagnet in 124 of 135, missed measured ordered moments by 0.4 μB on average, and gave an order to 9 of 22 that really have none. Its competing phases and elements may have used any of our builds. Put on one zero, their energies agreed within 0.13 meV per atom in nine of ten, but about one magnetic run in fifty ended in another state."}, "notes": ["The moments are spins alone, and a site's is that within a sphere whose radius is about 0.4 of its atom's shortest bond.", "A label such as O1 counts that element's sites, in the structure's order.", "The values with spin–orbit coupling rest on a further run, with no atom moved and the spins started along c. All the others leave it out."], "caution": "Some of these results are doubtful; see the notes after them.", "structure": {"cell": {"a": 5.664, "b": 10.002, "c": 10.751, "beta": 102.92}, "sites": [["Na", "4e", 0, 0.2331, 0.25], ["Na", "4e", 0, 0.5731, 0.25], ["Na", "8f", 0.2458, 0.4157, 0.4987], ["Ag", "4c", 0.25, 0.25, 0], ["Te", "4e", 0, 0.9075, 0.25], ["O", "8f", 0.0912, 0.2344, 0.6392], ["O", "8f", 0.1062, 0.0398, 0.1489], ["O", "8f", 0.1744, 0.3975, 0.1351]], "relaxed_in": "r²SCAN", "starting_structure": "a guess, made by putting other elements into another crystal's structure, and relaxing or resizing it with learned potentials"}, "values": {"magnetic_order": "ferromagnetic", "kind_of_order_is_decided_in_this_method": false, "net_moment_μB_per_formula_unit": 1.0, "magnetisation_T": 0.079, "site_moments_μB": {"Ag": 0.41, "O1": 0.13, "O3": 0.15}, "with_spin_orbit": {"sizes_of_spin_moments_μB": {"Ag": 0.41}, "net_spin_moment_μB_per_formula_unit": 1.0}, "without_it_on_the_same_k_points": {"sizes_of_spin_moments_μB": {"Ag": 0.41}, "net_spin_moment_μB_per_formula_unit": 1.0}, "list_of_orders": [{"order": "spins opposed in none of the Ag–Ag pairs at 5.49 Å, all at 5.66 Å and half at 5.75 Å", "energy_meV_per_magnetic_atom": -0.1}, {"order": "parallel spins", "energy_meV_per_magnetic_atom": 0}, {"order": "spins opposed in none of the Ag–Ag pairs at 5.49 Å, none at 5.66 Å and all at 5.75 Å", "energy_meV_per_magnetic_atom": 0.1}, {"order": "spins opposed in half of the Ag–Ag pairs at 5.49 Å, none at 5.66 Å and all at 5.75 Å", "energy_meV_per_magnetic_atom": 0.1}, {"order": "spins opposed in all of the Ag–Ag pairs at 5.49 Å, none at 5.66 Å and all at 5.75 Å", "energy_meV_per_magnetic_atom": 0.2}]}, "ground_state": {"method": "r²SCAN", "program": "dft", "energy_above_hull_meV_per_atom": 0}, "notes_on_the_results": {"notes": ["By their coarse meshes of k-points, the list's energies can be several meV off.", "The lowest orders that were compared lie within 1 meV per magnetic atom of each other, so in this method the crystal would order only below about 10 K, if at all, unless other pairs of spins couple more strongly.", "The magnetic order is undecided, since the lowest states are too close to rank with confidence. One of them has opposed spins and no net moment, and the values are for another.", "No state is clearly lower than this one, of those found from ten collinear starts. The list's distances and energies, per Ag, are from rougher runs with fewer k-points, on the structure relaxed from parallel spins. With the full k-points, and relaxed only where that promised a gain, the best other state lies 0.1 meV per Ag lower. That is so slight that parallel spins are shown by convention. The gap depends on the order: in r²SCAN and on the same k-points, another state, with opposed spins and no net moment, has a gap that is 0.05 eV wider. In the rougher runs, an opposed order at +0.2 meV per Ag has a gap in r²SCAN that is 0.16 eV wider than parallel spins'. The list leaves out further states, from +0.2 up.", "Without a U, the gap in r²SCAN of a compound with moments on an open d shell can be several times too narrow."]}}